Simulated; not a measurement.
{"series": "Pairs of Si on a site of La with a defect on a site of La in hexagonal La2O3, at the charge 0", "what_changes": "the partner", "about": "These values are gathered from the members' own records, and the series may have further members that aren't given here. A pair of members is compared in the methods that have both. The methods disagree on it if two put it in opposite orders, each by more than any stated margin, and it's otherwise too close to tell if one is within that margin. Signs are counted likewise. A percentage is null where the mean size is within the margin. Agreement between methods doesn't show that they're right.", "quantities": [{"quantity": "the relaxation volume, in Å³", "methods_and_checks": ["Plane-wave PAW DFT, from supercells' stresses, with each method on its own lattice. Against measurements, and as a share of their mean size, HSE06 missed the volumes of 12 dopants in Si, Ge, GaAs and diamond by 20% on average, the pressure shifts of 16 levels in Si, Ge, GaAs and InP by 19%, and the traceless dipoles of 6 defects in Si and diamond by 26%, with every clear sign right. Most of those levels' shifts are largely the band's own. No other host was checked, and so no oxide or nitride."], "members": [{"member": "Ge on a site of La", "HSE06": -5.7, "DD-r²SCAN": -7.9, "r²SCAN": -7.8}, {"member": "Si on a site of La", "HSE06": -5.0, "DD-r²SCAN": -7.5, "r²SCAN": -7.5}, {"member": "Sr on a site of La", "HSE06": -1.6, "DD-r²SCAN": -3.4, "r²SCAN": -3.2}], "agreement": {"margin": 0.7, "all methods": {"on_each_member's_sign": {"agree": 3, "disagree": 0}, "on_each_pair's_order": {"agree": 2, "disagree": 0, "too_close_to_tell": 1}}, "DD-r²SCAN against HSE06": {"on_each_member's_sign": {"agree": 3, "disagree": 0}, "on_each_pair's_order": {"agree": 2, "disagree": 0, "too_close_to_tell": 1}, "mean_difference": -2.17, "mean_absolute_difference_as_percent_of_the_mean_size": 52.8, "mean_absolute_difference_in_changes_between_members_as_percent_of_their_mean_size": 17.1}, "r²SCAN against HSE06": {"on_each_member's_sign": {"agree": 3, "disagree": 0}, "on_each_pair's_order": {"agree": 2, "disagree": 0, "too_close_to_tell": 1}, "mean_difference": -2.07, "mean_absolute_difference_as_percent_of_the_mean_size": 50.4, "mean_absolute_difference_in_changes_between_members_as_percent_of_their_mean_size": 22.0}}}]}